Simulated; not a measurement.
{"series": "A film of polar (Pca2₁) Hf₀.₅Zr₀.₅O₂, at the polar bulk's lattice, between Ru(0001) electrodes, polarised upwards, with one O vacancy in the outermost layer at the bottom face", "what_changes": "the film's orientation", "about": "These values are gathered from the members' own records, and the series may have further members that aren't given here. A pair of members is compared in the methods that have both. The methods disagree on it if two put it in opposite orders, each by more than any stated margin, and it's otherwise too close to tell if one is within that margin. Signs are counted likewise. A percentage is null where the mean size is within the margin. Agreement between methods doesn't show that they're right.", "quantities": [{"quantity": "the energy to make the defect, in eV, against half of O₂", "methods_and_checks": ["Each is a shorted, periodic stack at 0 K, relaxed in r²SCAN+rVV10 in VASP from one domain, with interfaces that the learned potential PET-MAD proposed. The other methods are single points on that structure. The electrodes are strained onto the film, by amounts and in cells that can differ between members. An alloy is one ordered arrangement. A stack with an electrode of pure Fe, Co or Ni has collinear spin, and any other has no spin, even if it's magnetic. A defect can trade electrons with the electrodes, and a charged one is then a sheet of charge, which can cost more than a dilute one would. These energies have no measured values to be checked against. Faces of nearly the same energy can have very different barriers, and the search can miss a lower one. Between HfO₂, Hf₀.₅Zr₀.₅O₂ and ZrO₂ on one electrode, beyond the usual shift between those films, 30% of the barriers differed by over 0.25 eV (14% of their mean), and the worst by 2.5 eV, which can reverse the change on switching. So such a difference may come from the face that was found, and not from the film or electrode."], "members": [{"member": "(001), 8 cation planes thick", "note": "There is one in 79 Å², and the emptied site is -1.3 Å above the bottom cation plane. Its cell has 79 Å², with an electrode strained by up to 6%.", "r²SCAN+rVV10": 3.55, "PBEsol": 3.31, "LDA": 3.72, "RPBE": 2.92}, {"member": "(111), 6 cation planes thick", "note": "There is one in 45 Å², and the emptied site is -1.0 Å above the bottom cation plane. Its cell has 45 Å², with an electrode strained by up to 3%.", "r²SCAN+rVV10": 3.84, "PBEsol": 3.5, "LDA": 3.91, "RPBE": 3.14}], "agreement": {"margin": 0.05, "all methods": {"on_each_member's_sign": {"agree": 2, "disagree": 0}, "on_each_pair's_order": {"agree": 1, "disagree": 0}}, "PBEsol against r²SCAN+rVV10": {"on_each_member's_sign": {"agree": 2, "disagree": 0}, "on_each_pair's_order": {"agree": 1, "disagree": 0}, "mean_difference": -0.29, "mean_absolute_difference_as_percent_of_the_mean_size": 7.8, "mean_absolute_difference_in_changes_between_members_as_percent_of_their_mean_size": 34.5}, "LDA against r²SCAN+rVV10": {"on_each_member's_sign": {"agree": 2, "disagree": 0}, "on_each_pair's_order": {"agree": 1, "disagree": 0}, "mean_difference": 0.12, "mean_absolute_difference_as_percent_of_the_mean_size": 3.2, "mean_absolute_difference_in_changes_between_members_as_percent_of_their_mean_size": 34.5}, "RPBE against r²SCAN+rVV10": {"on_each_member's_sign": {"agree": 2, "disagree": 0}, "on_each_pair's_order": {"agree": 1, "disagree": 0}, "mean_difference": -0.665, "mean_absolute_difference_as_percent_of_the_mean_size": 18.0, "mean_absolute_difference_in_changes_between_members_as_percent_of_their_mean_size": 24.1}}}]}